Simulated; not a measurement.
{"series": "Paramagnetic pairs with a vacancy of Zr in zircon, ZrSiO₄, at the charge 0", "what_changes": "its partner (a small v is a vacancy)", "about": "These values are gathered from the members' own records, and the series may have further members that aren't given here. A pair of members is compared in the methods that have both. The methods disagree on it if two put it in opposite orders, each by more than any stated margin, and it's otherwise too close to tell if one is within that margin. Signs are counted likewise. A percentage is null where the mean size is within the margin. Agreement between methods doesn't show that they're right.", "quantities": [{"quantity": "the principal hyperfine coupling of ¹⁷O, for the shell and along the axis where it's largest in HSE06, in MHz", "methods_and_checks": ["These are calculated by DFT in VASP, in HSE06, a dielectric-dependent PBE0, r²SCAN and PBEsol, all at HSE06's static structure, with no spin–orbit coupling. Even in the hybrids, a small isotropic part can be off by tens of per cent or more for that reason, as each record's tests on radicals show. Each cell has one k-point. For the same spin density a coupling goes as 1/S. Against measured couplings, HSE06's median error in size was 7% for nuclei other than transition-metal guests' own, which passed our check, and 39% for those, which missed it: d³ and d⁵ ions were too small, and the d⁷ and d⁸ ions of Co, Ni and Cu too large."], "members": [{"member": "F_O, S = 1/2", "note": "a small coupling of Zr is rough; never the lowest charge", "HSE06": -303.0, "DD-PBE0": -305.0, "r²SCAN": -335.0, "PBEsol": -204.0}, {"member": "P_Si, S = 1/2", "note": "a small coupling of Zr is rough; never the lowest charge", "HSE06": -303.0, "DD-PBE0": -305.0, "r²SCAN": -335.0, "PBEsol": -206.0}], "agreement": {"margin": 1.0, "all methods": {"on_each_member's_sign": {"agree": 2, "disagree": 0}, "on_each_pair's_order": {"agree": 0, "disagree": 0, "too_close_to_tell": 1}}, "DD-PBE0 against HSE06": {"on_each_member's_sign": {"agree": 2, "disagree": 0}, "on_each_pair's_order": {"agree": 0, "disagree": 0, "too_close_to_tell": 1}, "mean_difference": -2.0, "mean_absolute_difference_as_percent_of_the_mean_size": 0.7, "mean_absolute_difference_in_changes_between_members_as_percent_of_their_mean_size": null}, "r²SCAN against HSE06": {"on_each_member's_sign": {"agree": 2, "disagree": 0}, "on_each_pair's_order": {"agree": 0, "disagree": 0, "too_close_to_tell": 1}, "mean_difference": -32.0, "mean_absolute_difference_as_percent_of_the_mean_size": 10.6, "mean_absolute_difference_in_changes_between_members_as_percent_of_their_mean_size": null}, "PBEsol against HSE06": {"on_each_member's_sign": {"agree": 2, "disagree": 0}, "on_each_pair's_order": {"agree": 0, "disagree": 0, "too_close_to_tell": 1}, "mean_difference": 98.0, "mean_absolute_difference_as_percent_of_the_mean_size": 32.3, "mean_absolute_difference_in_changes_between_members_as_percent_of_their_mean_size": null}}}, {"quantity": "the principal hyperfine coupling of ²⁹Si, for the shell and along the axis where it's largest in HSE06, in MHz", "methods_and_checks": ["These are calculated by DFT in VASP, in HSE06, a dielectric-dependent PBE0, r²SCAN and PBEsol, all at HSE06's static structure, with no spin–orbit coupling. Even in the hybrids, a small isotropic part can be off by tens of per cent or more for that reason, as each record's tests on radicals show. Each cell has one k-point. For the same spin density a coupling goes as 1/S. Against measured couplings, HSE06's median error in size was 7% for nuclei other than transition-metal guests' own, which passed our check, and 39% for those, which missed it: d³ and d⁵ ions were too small, and the d⁷ and d⁸ ions of Co, Ni and Cu too large."], "members": [{"member": "F_O, S = 1/2", "note": "a small coupling of Zr is rough; never the lowest charge", "HSE06": 34.4, "DD-PBE0": 34.2, "r²SCAN": 36.0, "PBEsol": 30.2}, {"member": "P_Si, S = 1/2", "note": "a small coupling of Zr is rough; never the lowest charge", "HSE06": 34.4, "DD-PBE0": 34.2, "r²SCAN": 35.7, "PBEsol": 30.0}], "agreement": {"margin": 1.0, "all methods": {"on_each_member's_sign": {"agree": 2, "disagree": 0}, "on_each_pair's_order": {"agree": 0, "disagree": 0, "too_close_to_tell": 1}}, "DD-PBE0 against HSE06": {"on_each_member's_sign": {"agree": 2, "disagree": 0}, "on_each_pair's_order": {"agree": 0, "disagree": 0, "too_close_to_tell": 1}, "mean_difference": -0.2, "mean_absolute_difference_as_percent_of_the_mean_size": 0.6, "mean_absolute_difference_in_changes_between_members_as_percent_of_their_mean_size": null}, "r²SCAN against HSE06": {"on_each_member's_sign": {"agree": 2, "disagree": 0}, "on_each_pair's_order": {"agree": 0, "disagree": 0, "too_close_to_tell": 1}, "mean_difference": 1.45, "mean_absolute_difference_as_percent_of_the_mean_size": 4.2, "mean_absolute_difference_in_changes_between_members_as_percent_of_their_mean_size": null}, "PBEsol against HSE06": {"on_each_member's_sign": {"agree": 2, "disagree": 0}, "on_each_pair's_order": {"agree": 0, "disagree": 0, "too_close_to_tell": 1}, "mean_difference": -4.3, "mean_absolute_difference_as_percent_of_the_mean_size": 12.5, "mean_absolute_difference_in_changes_between_members_as_percent_of_their_mean_size": null}}}, {"quantity": "the principal hyperfine coupling of ⁹¹Zr, for the shell and along the axis where it's largest in HSE06, in MHz", "methods_and_checks": ["These are calculated by DFT in VASP, in HSE06, a dielectric-dependent PBE0, r²SCAN and PBEsol, all at HSE06's static structure, with no spin–orbit coupling. Even in the hybrids, a small isotropic part can be off by tens of per cent or more for that reason, as each record's tests on radicals show. Each cell has one k-point. For the same spin density a coupling goes as 1/S. Against measured couplings, HSE06's median error in size was 7% for nuclei other than transition-metal guests' own, which passed our check, and 39% for those, which missed it: d³ and d⁵ ions were too small, and the d⁷ and d⁸ ions of Co, Ni and Cu too large."], "members": [{"member": "F_O, S = 1/2", "note": "a small coupling of Zr is rough; never the lowest charge", "HSE06": 7.47, "DD-PBE0": 7.86, "r²SCAN": 7.41, "PBEsol": 6.59}, {"member": "P_Si, S = 1/2", "note": "a small coupling of Zr is rough; never the lowest charge", "HSE06": 8.06, "DD-PBE0": 7.97, "r²SCAN": 7.97, "PBEsol": 8.29}], "agreement": {"margin": 1.0, "all methods": {"on_each_member's_sign": {"agree": 2, "disagree": 0}, "on_each_pair's_order": {"agree": 0, "disagree": 0, "too_close_to_tell": 1}}, "DD-PBE0 against HSE06": {"on_each_member's_sign": {"agree": 2, "disagree": 0}, "on_each_pair's_order": {"agree": 0, "disagree": 0, "too_close_to_tell": 1}, "mean_difference": 0.15, "mean_absolute_difference_as_percent_of_the_mean_size": 3.1, "mean_absolute_difference_in_changes_between_members_as_percent_of_their_mean_size": null}, "r²SCAN against HSE06": {"on_each_member's_sign": {"agree": 2, "disagree": 0}, "on_each_pair's_order": {"agree": 0, "disagree": 0, "too_close_to_tell": 1}, "mean_difference": -0.075, "mean_absolute_difference_as_percent_of_the_mean_size": 1.0, "mean_absolute_difference_in_changes_between_members_as_percent_of_their_mean_size": null}, "PBEsol against HSE06": {"on_each_member's_sign": {"agree": 2, "disagree": 0}, "on_each_pair's_order": {"agree": 0, "disagree": 0, "too_close_to_tell": 1}, "mean_difference": -0.325, "mean_absolute_difference_as_percent_of_the_mean_size": 7.1, "mean_absolute_difference_in_changes_between_members_as_percent_of_their_mean_size": null}}}]}